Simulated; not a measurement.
{"subject": "Segregation of Ru to the Σ5 (001) twist boundary of Rh (fcc)", "series": ["Guests at the Σ5 (001) twist boundary of Rh (fcc), in which the guest changes", "Ru at the grain boundaries of Rh (fcc), in which the boundary changes", "Ru at the Σ5 (001) twist boundary of fcc metals, in which the host changes"], "method": "Plane-wave PAW r²SCAN, at a cutoff of 450 eV, with no spin–orbit coupling, zero-point energy or entropy. The periodic cell has 150 sites and one guest for every 0.72 nm² of the boundary, 8.5 Å from its images. Its size is fixed, and its second boundary, whose atoms are held, is 13.6 Å away. The learned potential PET-MAD proposed forms at the boundary from 35 starts. r²SCAN relaxed 13 of those forms, mostly the likeliest to be lowest. The perfect crystal, in a cell of 108 sites, was searched likewise. The starts had the guest both on sites and in holes, and an atom that it replaces goes to the perfect crystal. The boundary has more symmetry than the whole cell, so some of the forms that were relaxed may be near copies. Only the lowest of any that match is listed. A guest beside a vacancy wasn't tried, and a large one may lie lower there. Relaxations ran to 0.015 eV/Å, looser than the program's default, on 5 k-points with a Gaussian smearing of 0.25 eV. Each energy is a single point on 27 k-points, at a smearing of 0.15 eV, with a search for lower electronic states, extrapolated to no smearing. In those the program solves a few k-points and interpolates to the rest, which isn't its default, and the search's trials take a coarser mesh. The other cells' meshes are about as dense. The other methods are such single points on r²SCAN's lowest structures, scaled to their own volume of Rh: PBEsol (360 eV, lengths × 0.9943) and RPBE (360 eV, lengths × 1.0142). Neighbours are an element's atoms up to 1.25 times as far as its nearest. A segregation energy is a form's energy less that of the guest's lowest form in the perfect crystal, so a negative one means that the boundary binds it. Whether the guest would dissolve or precipitate isn't tested.", "known_errors": "In our tests on 14 cases in metals, twice the area moved the lowest segregation energy by 0.04 eV on average (6% of the mean size, and at most 0.20 eV), and the change in the work of separation by 0.05 eV on average (5% of the mean size, and at most 0.39 eV). Harder searches on other potentials found a form over 0.05 eV lower, in the bulk or at the boundary, in none of 40 random cases, and on the faces in 1 of 40.", "lab_check": "This sort missed its lab check, of segregation energies in metals. Differences between guests' enthalpies in one metal were off by 0.43 eV, or 139% of their measured size. The median of three of our higher-energy boundaries stood for a polycrystal. Ours is the lowest site's energy at 0 K, while a measurement is made hot, and averages over many sites.", "clean_boundary": {"method": "r²SCAN", "crystal": "fcc", "sigma": 5, "disorientation_deg": 36.87, "energy_J_m2": 1.203, "excess_volume_A": 0.25, "work_of_separation_J_m2": 4.09, "roomiest_hole_radius_A": 2.0, "roomiest_hole_radius_in_the_bulk_A": 1.9, "repeat_in_coincidence_cells": 1, "found_by": "A search of 1,241 trials on interatomic potentials, ranked by the learned PET-MAD, varied the grains' slide, the boundary's number of atoms and its repeat, at the crystal's composition. r²SCAN relaxed the lowest candidates, and this is the lowest of those that ended soundly, or the simplest that ties with it. Another form lies within 3% of its energy."}, "in_the_perfect_crystal": [{"form": "in place of Rh", "r²SCAN": {"site_without_the_guest": {"neighbours": "12 Rh at a mean 2.69 Å", "Voronoi_volume_A3": 13.7}, "guest_to_neighbours_A": {"Rh": [2.67, 2.67, 2.67, 2.67, 2.67, 2.67, 2.67, 2.67, 2.67, 2.67, 2.67, 2.67]}, "guest_Voronoi_volume_A3": 13.5, "largest_move_of_the_host_A": 0.01, "guest_Bader_charge_e": 0.25, "guest_Hirshfeld_moment_muB": 0.0}, "PBEsol": {"guest_Hirshfeld_moment_muB": 0.0}, "RPBE": {"guest_Hirshfeld_moment_muB": 0.0}}], "at_the_boundary": [{"form": "in place of Rh, 3.0 Å from the plane", "r²SCAN": {"site_without_the_guest": {"neighbours": "12 Rh at a mean 2.69 Å", "Voronoi_volume_A3": 13.7}, "guest_to_neighbours_A": {"Rh": [2.61, 2.62, 2.63, 2.65, 2.66, 2.67, 2.69, 2.69, 2.7, 2.7, 2.7, 2.76]}, "guest_Voronoi_volume_A3": 13.5, "largest_move_of_the_host_A": 0.03, "guest_Bader_charge_e": 0.25, "guest_Hirshfeld_moment_muB": 0.0, "segregation_energy_eV": -0.07}, "PBEsol": {"guest_Hirshfeld_moment_muB": 0.0}, "RPBE": {"guest_Hirshfeld_moment_muB": 0.0}}, {"form": "in place of Rh, 3.0 Å from the plane (the tightest site)", "r²SCAN": {"site_without_the_guest": {"neighbours": "12 Rh at a mean 2.67 Å", "Voronoi_volume_A3": 13.5}, "guest_to_neighbours_A": {"Rh": [2.62, 2.62, 2.63, 2.63, 2.68, 2.68, 2.68, 2.68, 2.68, 2.68, 2.68, 2.68]}, "guest_Voronoi_volume_A3": 13.3, "largest_move_of_the_host_A": 0.02, "guest_Bader_charge_e": 0.24, "guest_Hirshfeld_moment_muB": 0.0, "segregation_energy_eV": 0.0}}, {"form": "in place of Rh, 0.9 Å from the plane (the roomiest site)", "r²SCAN": {"site_without_the_guest": {"neighbours": "12 Rh at a mean 2.77 Å", "Voronoi_volume_A3": 15.3}, "guest_to_neighbours_A": {"Rh": [2.71, 2.71, 2.71, 2.71, 2.76, 2.76, 2.76, 2.76, 2.79, 2.79, 2.81, 2.81]}, "guest_Voronoi_volume_A3": 15.2, "largest_move_of_the_host_A": 0.02, "guest_Bader_charge_e": 0.24, "guest_Hirshfeld_moment_muB": 0.85, "segregation_energy_eV": 0.28}}], "lowest_form": {"segregation_energy_eV": {"r²SCAN": -0.07, "PBEsol": -0.07, "RPBE": -0.07}, "agreement": "The methods agree on the sign. In r²SCAN, PBEsol and RPBE the boundary binds the guest. They span 0.00 eV, or 0% of the largest."}, "cohesion": {"method": "The cell is parted at the weakest cut that was found for the clean boundary (others may be as weak) by 13 Å of vacuum, with a dipole correction, and relaxed. The change in the work of separation is the guest's energy on the faces less that in its lowest form at the boundary (Rice and Wang's measure), so a positive one strengthens it and a negative one embrittles it. This is ideal brittle parting, with no plasticity, and it matters only as far as the guest gathers there. r²SCAN relaxed 2 of the potential's forms on the faces.", "lab_check": "This sort passed its lab check, of the sign of a guest's effect on cohesion in metals. Most of those measurements are loose, and the size of the change is unchecked.", "with_the_guest_in_its_lowest_form_on_or_just_under_either_face": {"form": "in place of Rh, 1.8 Å beneath the outermost plane of a face", "r²SCAN": {"site_without_the_guest": {"neighbours": "12 Rh at a mean 2.67 Å", "Voronoi_volume_A3": 13.4}, "guest_to_neighbours_A": {"Rh": [2.6, 2.6, 2.6, 2.6, 2.67, 2.67, 2.67, 2.67, 2.7, 2.7, 2.7, 2.7]}, "guest_Voronoi_volume_A3": 13.3, "largest_move_of_the_host_A": 0.02, "guest_Bader_charge_e": 0.3, "guest_Hirshfeld_moment_muB": 0.0, "change_in_work_function_eV": -0.02, "segregation_energy_eV": -0.12}, "PBEsol": {"guest_Hirshfeld_moment_muB": 0.0}, "RPBE": {"guest_Hirshfeld_moment_muB": 0.0}, "change_in_work_of_separation_eV_per_guest": {"r²SCAN": -0.05, "PBEsol": -0.04, "RPBE": -0.04}, "at_this_coverage": {"r²SCAN": {"J_m2": -0.01, "percent_of_the_clean_work": -0.3}}, "agreement": "In r²SCAN, PBEsol and RPBE the value is within 0.05 eV of zero."}, "with_the_guest_left_where_that_cut_finds_it": "the same form"}, "structure": {"about": "The lowest form at the boundary, relaxed in r²SCAN, in Å, from the guest outwards. The boundary is normal to z.", "cell": [[6.009, 6.009, 0.0], [-6.009, 6.009, 0.0], [-1.795, 2.99, 29.013]], "atoms": "Ru 0.00 0.00 0.00; Rh -0.62 -1.79 1.79; Rh -1.82 0.57 1.80; Rh 1.82 -0.63 1.79; Rh -1.18 2.37 -0.02; Rh 2.38 1.19 -0.02; Rh -2.39 -1.21 -0.06; Rh 0.60 1.78 -1.93; Rh -1.79 0.60 -1.93; Rh 1.20 -2.42 -0.03; Rh 1.79 -0.61 -1.93; Rh -0.58 -1.80 -1.92; Rh 0.60 1.78 2.02; Rh 1.20 3.58 -0.02; Rh -3.61 1.19 -0.02; Rh 3.61 -1.21 -0.06; Rh -1.18 -3.62 -0.02; Rh 0.00 -0.01 -3.84; Rh 1.20 -0.01 4.09; Rh -1.17 1.20 4.09; Rh 4.19 0.58 1.80; Rh -4.18 -0.64 1.79; Rh -2.98 3.01 1.79; Rh -0.61 4.22 1.80; Rh 3.03 3.01 1.79; Rh -0.59 4.19 -1.93; Rh 4.21 0.60 -1.93; Rh -4.21 -0.61 -1.93; Rh -1.19 2.39 -3.83; Rh 2.40 1.18 -3.83; Rh 0.61 -4.21 -1.93; Rh -2.39 -1.21 -3.83; Rh -3.00 -3.02 -1.94; Rh -2.39 -1.22 3.84; Rh 1.21 -2.41 -3.83; Rh 3.01 -3.02 -1.94; Rh 0.61 -4.22 2.04; Rh 0.05 -2.44 4.08; Rh 2.41 2.36 4.09; Rh -3.61 1.19 -3.84; Rh 1.22 3.60 -3.84; Rh -1.20 -3.62 -3.84; Rh 3.62 -1.22 -3.84; Rh 0.04 3.57 4.08; Rh 3.63 -1.22 3.85; Rh -3.60 2.36 4.09; Rh -0.59 -0.63 5.90; Rh -6.00 0.00 -0.02; Rh 0.61 1.80 -5.73; Rh -1.80 0.59 -5.73; Rh -0.60 -1.82 -5.73; Rh 1.82 -0.62 -5.74; Rh 0.62 1.78 5.94; Rh -4.81 0.00 4.09; Rh 1.84 -1.82 5.91; Rh 4.84 1.20 4.09; Rh -2.98 0.57 5.90; Rh 3.03 0.57 5.90; Rh -1.79 3.00 5.91; Rh -1.79 -3.01 5.90; Rh -0.59 4.19 -5.74; Rh -4.19 -0.61 -5.74; Rh 0.00 -6.02 -3.83; Rh 0.61 -4.21 -5.73; Rh 4.21 0.59 -5.74; Rh -3.00 -3.02 -5.73; Rh 3.01 -3.02 -5.73; Rh 0.62 -4.23 5.94; Rh 1.83 4.19 5.90; Rh 0.01 -0.01 -7.61; Rh 1.22 -0.03 7.82; Rh -1.19 1.18 7.82; Rh -0.59 5.38 5.91; Rh -1.21 2.39 -7.65; Rh 2.42 1.20 -7.65; Rh -2.40 -1.23 -7.65; Rh 1.22 -2.42 -7.65; Rh 0.02 -2.42 7.82; Rh -2.38 -1.22 7.82; Rh 2.43 2.39 7.82; Rh 1.22 3.59 -7.65; Rh -1.21 -3.61 -7.65; Rh 3.61 -1.23 -7.65; Rh 0.02 3.59 7.82; Rh -3.58 2.39 7.82; Rh -4.79 -0.03 7.82; Rh 4.82 1.18 7.82; Rh 2.42 -4.81 -7.65; Rh -2.38 4.79 7.82; Rh -1.78 0.57 -9.47; Rh 0.59 1.77 -9.47; Rh 1.80 -0.59 -9.47; Rh -0.57 -1.80 -9.47; Rh 0.01 -6.02 -7.61; Rh -0.58 -0.62 9.72; Rh 0.62 1.78 9.72; Rh 1.82 -1.83 9.72; Rh -2.99 0.58 9.72; Rh 3.02 0.58 9.72; Rh -1.78 2.98 9.72; Rh -1.78 -3.02 9.72; Rh -4.21 -0.59 -9.47; Rh 4.23 0.57 -9.47; Rh 0.59 -4.23 -9.47; Rh -3.00 -3.02 -9.72; Rh 3.01 -3.02 -9.72; Rh 1.82 4.18 9.72; Rh 5.44 -1.80 -9.47; Rh -0.58 5.39 9.72; Rh -5.39 1.78 9.72; Rh 0.01 -0.01 -11.51; Rh 1.22 -0.02 11.62; Rh -1.18 1.18 11.62; Rh 0.02 -2.42 11.62; Rh -2.39 -1.22 11.62; Rh -2.42 1.21 -11.76; Rh 1.22 2.42 -11.76; Rh -1.21 -2.43 -11.76; Rh 2.43 -1.22 -11.76; Rh 2.42 2.38 11.62; Rh 0.02 3.59 11.62; Rh 3.59 1.21 -11.76; Rh 1.22 -3.59 -11.76; Rh -3.58 -1.22 -11.76; Rh -3.59 2.38 11.62; Rh -4.79 -0.02 11.62; Rh 4.83 1.18 11.62; Rh -2.39 4.79 11.62; Rh 4.80 -2.43 -11.76; Rh 0.01 -6.02 -11.51; Rh -0.59 -0.62 13.52; Rh 0.61 1.79 13.52; Rh -0.59 1.78 -13.58; Rh -1.78 -0.60 -13.58; Rh 0.60 -1.79 -13.58; Rh 1.80 0.59 -13.58; Rh 1.82 -1.83 13.52; Rh -2.98 0.58 13.52; Rh 3.03 0.58 13.52; Rh -1.79 2.99 13.52; Rh -1.79 -3.02 13.52; Rh 0.60 4.22 -13.58; Rh -0.59 -4.22 -13.58; Rh 4.23 -0.60 -13.58; Rh -3.00 -3.01 -13.62; Rh 1.82 4.18 13.52; Rh 3.01 -3.01 -13.62; Rh -0.59 5.39 13.52; Rh -5.40 1.79 13.52; Rh 1.80 -5.42 -13.58"}, "run_times": ["relaxations with the learned potential PET-MAD, which propose the guest's sites, 3 runs (108 to 150 atoms): 85 to 190 s each on 16 vCPUs (AMD EPYC, Intel Xeon).", "r²SCAN relaxation, 19 runs (108 to 150 atoms): 100 to 2,636 s each on 8 vCPUs (AMD EPYC, Intel Xeon).", "r²SCAN single point, with a search for lower electronic states, in the DFT code, 3 runs (108 to 150 atoms): 33 to 117 s each on one H200.", "PBEsol stresses of the perfect crystal, for its lattice, in the DFT code (1 atoms): 6 s on 16 vCPUs (AMD EPYC).", "PBEsol single point, with a search for lower electronic states, in the DFT code, 2 runs (108 atoms): 144 to 375 s each on 8 vCPUs (AMD EPYC).", "RPBE stresses of the perfect crystal, for its lattice, in the DFT code (1 atoms): 5 s on 16 vCPUs (AMD EPYC).", "RPBE single point, with a search for lower electronic states, in the DFT code, 2 runs (108 atoms): 247 to 387 s each on 8 vCPUs (AMD EPYC).", "r²SCAN single point, with a search for lower electronic states, in the DFT code, 8 runs (150 atoms): 1,210 to 3,218 s each on 16 vCPUs (AMD EPYC, Intel Xeon).", "r²SCAN single point, with a search for lower electronic states, in the DFT code, in which at least one calculation stopped for want of memory (150 atoms): 1,788 s on 16 vCPUs (Intel Xeon).", "r²SCAN single point, with a search for lower electronic states, in the DFT code, 3 runs (150 atoms): 59 to 113 s each on one H100.", "r²SCAN relaxation, 4 runs (150 atoms): 15 to 31 s each on one H100.", "PBEsol single point, with a search for lower electronic states, in the DFT code, 2 runs (150 atoms): 39 to 52 s each on one H100.", "PBEsol single point, with a search for lower electronic states, in the DFT code, 2 runs (150 atoms): 31 to 41 s each on one H200.", "RPBE single point, with a search for lower electronic states, in the DFT code, 2 runs (150 atoms): 29 to 37 s each on one H100.", "RPBE single point, with a search for lower electronic states, in the DFT code, 2 runs (150 atoms): 27 to 40 s each on one H200.", "r²SCAN relaxation (150 atoms): 25 s on one H200."]}